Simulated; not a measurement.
{"property": "local vibrational modes of a defect", "host": "β-Si₃N₄", "formula": "Si3N4", "defect": "O on a site of N", "symbol": "O_N", "charge": "+1", "space_group_of_the_host": "P6_3/m", "series": ["Local modes of an atom on a site of N in β-Si₃N₄", "Local modes of O_N in β-Si₃N₄, by charge", "Local modes of O_N(+1) across hosts"], "method": "Every value is calculated by DFT, and not measured, in the plane-wave PAW program VASP 6.6.1, and is in the meta-GGA r²SCAN unless it's under another method's name. The cell has 84 sites, on the lattice of r²SCAN in our DFT code, with one mean-value k-point, a cutoff of 500 eV and the PAW files N_GW_new, O_GW_new and Si. Its charge has a uniform background, and its forces no correction for that. Each run began with a rough one in PBEsol, from neutral atoms, whose mismatch in charge can set off a BRMIX warning there. The form and spin that it starts from were the lowest at this charge in HSE06, in a search of many sites, shapes and spins in our DFT code, on an earlier build, in which this charge is stable for some Fermi levels. That leaves out states whose carrier spreads into the host's bands. Such a search misses a lower form in about 4% of cases. r²SCAN relaxed that start, and moved the light atom (O#1) by ±0.02 Å along three axes. The other force constants began as the perfect supercell's in r²SCAN, with guessed springs for new bonds. Those that a local mode needs were then calculated, by further moves along it, until at least 95% of it lay along calculated moves. That analysis is by our own code. To compare methods, the screened hybrid HSE06 and the GGAs PBEsol and RPBE were each set to relax the defect in that cell, and to move one light atom there along its stiffest axis. All keep that one lattice. Each method's own would change its values. There is no dispersion term, spin–orbit coupling, temperature or zero-point expansion of the lattice.", "lab_check": "For modes of heavier atoms, r²SCAN passed a check against 45 measured lines in semiconductors, with none in an oxide. It found no mode for one. Its harmonic values of the rest were 2.0% off on average and 9% at worst, and its changes between defects in one host were 8% off, with the right sign in 269 of the 270 that were over 3%. HSE06 was about 2% off, and PBEsol and RPBE 3 to 4% too low. Over both H and heavier atoms, 45 isotope shifts were 4.6% off. Most of the measured lines were read in abstracts, reviews and tables, and no mode in a gap of the host's bands was among them.", "known_error": "In 95 defects in oxides, nitrides and other crystals with wide gaps, a cell of about twice this size changed local modes by 0.5% on average and 2.6% at most, but for one that relaxed otherwise. A 2×2×2 k-mesh changed those of about 120 defects by 0.2% on average and 3% at most. Harder PAW files at 950 eV changed 115 defects' modes by 0.5% on average and 7% at most. Moving every atom changed three defects' by at most 0.2%. A mode near a band's edge can count as local in one cell and not in another, and one can be missed if it's weakly localised, above all in a gap, or if it lies mostly on a displaced neighbour. Under 1,000 cm⁻¹ HSE06's values, which come from its forces, are now and then rough. ", "definitions": "A local mode here lies outside the perfect crystal's phonon bands (over 1% above their top, or in a gap and 2.5% clear of them), and has at least 30% of its kinetic energy on the light atoms and their neighbours. The defect's other atoms may have modes of their own, which are given apart, and only where they were calculated and lie over 2% above the bands. The point group is that of the atoms within about 3 Å of the defect, to 0.05 Å. Modes that it makes degenerate are given as one, at their mean, since the cell's shape and its k-points can split them, and can lower the point group too. Wavenumbers are harmonic unless they're called anharmonic, and are for each element's commonest isotope. Whether a mode shows in infrared absorption or Raman scattering isn't calculated. A light atom's force constants and own wavenumbers are with every other atom held, along its three principal axes, and aren't lines of a spectrum. Its quartiles are those of the wavenumbers among which its kinetic energy along that axis is shared once all atoms move. Inside the host's bands these are rough, since they rest mostly on the perfect crystal's force constants, and are no sharp lines. A small v is a vacancy.", "structure_in_r²SCAN": {"shape": "One O lies on a 3-fold site of N, with 3 Si at 1.80 Å.", "point_group": "C3h", "atoms_Å": {"O#1": "0.000 0.000 0.000", "Si#2": "-0.217 -1.787 -0.003", "Si#3": "-1.439 1.082 -0.002", "Si#4": "1.656 0.705 -0.002"}, "largest_force_left_eV/Å": 0.003}, "electrons_in_r²SCAN": {"net_spin_μB": 0, "least_gap_within_one_spin_at_the_k_point_eV": 5.42, "energies_of_other_net_spins_above_it_unrelaxed_eV": {"2 μB": 5.47}}, "top_of_the_host's_phonon_bands_in_r²SCAN": "1121 cm⁻¹, from the force constants of a perfect cell of 168 sites. Those lack the long-range field of the longest longitudinal optical waves, which may lie higher, or in a gap. Without that field a gap among the optical bands can also close, and a mode in it then isn't listed.", "local_modes": "In r²SCAN none was found about O#1, whose motion is shared among the host's own modes, or only weakly localised.", "light_atoms_in_r²SCAN": [{"atom": "O#1", "neighbours_Å": {"Si#4": 1.8, "Si#3": 1.8, "Si#2": 1.8}, "principal_axes": [{"axis": "-0.98 -0.19 0.00", "force_constant_eV/Å²": 21.6, "own_wavenumber_cm⁻¹": 606, "quartiles_cm⁻¹": [570, 610, 640]}, {"axis": "-0.19 0.98 0.00", "force_constant_eV/Å²": 21.5, "own_wavenumber_cm⁻¹": 605, "quartiles_cm⁻¹": [570, 610, 640]}, {"axis": "0.00 0.00 1.00", "force_constant_eV/Å²": 10.0, "own_wavenumber_cm⁻¹": 413, "quartiles_cm⁻¹": [360, 390, 440]}]}], "own_wavenumber_of_O#1_along_its_stiffest_axis": {"by_method_cm⁻¹": {"r²SCAN": 606, "HSE06": 608, "PBEsol": 604, "RPBE": 605}, "methods'_range_as_%_of_their_mean": 0.6}, "bonds_by_method_Å": {"mean from O#1 to Si#4, Si#3 and Si#2": {"r²SCAN": 1.8, "HSE06": 1.799, "PBEsol": 1.797, "RPBE": 1.801}}, "host_crystal": {"primitive_cell_Å": ["0.0000 0.0000 -2.9061", "3.8027 -6.5865 0.0000", "-7.6055 0.0000 0.0000"], "supercell_matrices": {"84 sites": [[2, 1, 0], [2, -1, -1], [-2, 0, -1]]}}, "run_times": ["r²SCAN relaxation, force constants and local modes, in VASP, in the small cell (84 atoms): 322 s on 16 vCPUs (AMD EPYC).", "HSE06 relaxation and displacements, in VASP, in the small cell (84 atoms): 346 s on 16 vCPUs (Intel Xeon).", "PBEsol relaxation and displacements, in VASP, in the small cell (84 atoms): 130 s on 16 vCPUs (Intel Xeon).", "RPBE relaxation and displacements, in VASP, in the small cell (84 atoms): 197 s on 16 vCPUs (AMD EPYC).", "r²SCAN single point at another spin, in VASP, in the small cell (84 atoms): 95 s on 16 vCPUs (AMD EPYC)."]}